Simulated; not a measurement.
{"formula": "AcCuSeS", "space_group": "P2_1/c", "property": "Bader charges", "method": {"name": "r²SCAN, with Bader's analysis of the density", "program": "our DFT code", "known_error": "In our tests on over 100 crystals, our DFT code's and VASP's mean charges of an element differed by 0.01 e in the median, and by about 0.3 e at most, in perchlorates, where our DFT code's match a calculation with all the electrons."}, "notes": ["A Bader charge is not an oxidation state: in a salt it's usually smaller, and in an alloy it also counts how the atoms share the space.", "Our own script averages the atoms' charges, and gives any maximum of the density on a bond between two like atoms of a non-metal or metalloid to those atoms.", "The values leave out spin–orbit coupling.", "The remaining notes are on the crystal's structure and ground state.", "r²SCAN puts Cu's and Ag's filled d levels too high, so such a compound's gap is typically 0.6 to 1.1 eV too narrow, and can close."], "structure": {"cell": {"a": 6.681, "b": 7.726, "c": 7.308, "beta": 96.75}, "sites": [["Cu", "4e", 0.0676, 0.1628, 0.0441], ["Ac", "4e", 0.3274, 0.5459, 0.2088], ["Se", "4e", 0.1019, 0.6112, 0.7734], ["S", "4e", 0.3992, 0.2255, 1.0002]], "relaxed_in": "r²SCAN", "starting_structure": "a guess, made by putting other elements into another crystal's structure, and relaxing or resizing it with learned potentials"}, "values": {"mean_charges_e": {"Cu": 0.36, "Ac": 2.03, "Se": -1.08, "S": -1.3}, "mean_basin_volumes_Å3": {"Cu": 14.5, "Ac": 23.8, "Se": 28.9, "S": 26.4}}, "ground_state": {"method": "r²SCAN", "program": "our DFT code", "energy_above_hull_meV_per_atom": 0, "magnetic_order": "none"}, "run_times": {"this_property": ["Our DFT code, r²SCAN single point with Bader charges (16 atoms, 112 k-points): 26 s on 16 vCPUs (Intel Xeon)."]}}